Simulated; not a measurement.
{"reaction": "NbCl5 + SiH2Cl2 → Nb(SiHCl2)Cl4 + HCl", "what": "Silylation in the gas: the SiHCl2 of SiH2Cl2 takes the place of Cl on Nb, and that leaves with its H.", "about": "One reaction of two uncharged molecules in the gas. The first is a precursor for atomic layer or chemical vapour deposition, a fragment of one or the product of its earlier exchanges, and the other a co-reactant, etchant, by-product or radical that it may meet. Such reactions run where doses overlap, and are only analogues of those on a surface. The reaction was listed by rule, so the same pair may react faster in another way, and its molecules may never have been made. Each is taken as a monomer, though some, such as BH3 and many of Al's, dimerise. Formulas show which atoms are joined, and no multiple bonds.", "method": {"program": "PySCF 2.15.1, in Gaussian basis sets with density fitting. Elements beyond Kr have scalar-relativistic core potentials, and lighter ones no relativity.", "search": "The learned potential OrbMol-v2 searched each molecule's shapes, conformers and spins. It sought the path from random guesses with the bonds half made, and by drawing the free molecules together, and followed each saddle down on both sides. Isomers of one complex are taken to interconvert freely.", "structures": "The lowest few forms of each molecule and the lowest path's saddles were relaxed in ωB97X-D3(BJ), in def2-TZVP with def2-SVP on C and H. So were that path's intermediates, and the reactants' complex and the deepest one where the potential binds them by over 34 kJ/mol, in one whole spin. That functional also gave the harmonic vibrations (by finite differences), the dipoles, the Mayer bond orders and the Hirshfeld charges, whose free atoms are spherical, spin-restricted Hartree–Fock ones.", "energies": "Single points on those structures in def2-TZVPD, with no counterpoise correction. ωB97M-V is the main method, and each molecule has the spin that is lowest in it. Open shells are unrestricted, and so is a singlet saddle, pair's complex or molecule with a partly filled d shell, where ωB97X-D3(BJ) finds that lower. Those states were tested for stability only in that functional, from which the others start. The d⁰ molecules of Cr, Ru and Os were tested too, unless a doubt says otherwise, but are taken as open shells only where all four functionals prefer that by 8 kJ/mol or more, since exact exchange favours it. Other singlet molecules are restricted and untested. r²SCAN has no exact exchange, and usually puts barriers too low. Spin–orbit coupling is left out, but for the levels of free O, OH and halogen atoms, which are from separate first-order PBE0 runs in our DFT code.", "CCSD(T)": "On restricted Hartree–Fock orbitals with a frozen core, in def2-TZVPP, plus MP2's change on going to def2-QZVPP. It isn't extrapolated to a complete basis. Transition metals' outer s and p shells, and the d shells of Ga to Br and In to I, are correlated in these valence bases with no counterpoise correction, which overbinds their saddles and complexes (by up to 26 kJ/mol, or 39%, in a few tests in MP2).", "thermal_terms": "Ideal gases at 1 bar, of rigid rotors with unscaled harmonic vibrations, each in one conformer. The entropy of modes under about 100 cm⁻¹ is damped by Grimme's formula. All the methods share these terms.", "rates": "Transition-state theory from the free reactants over each saddle, with Eckart's tunnelling. That is in series with their meeting, as hard spheres 5 Å across, and with the products' parting, by detailed balance with such a meeting (or for a single product, with its falling apart at kT/h). They're forward rates, in the limit of high pressure, with any complex in a steady state. An error of 10 kJ/mol changes one eightfold at 300 °C. The shared entropies' error can be tenfold too, and isn't in the spread."}, "known_errors": ["Against measurements on small molecules, ωB97M-V missed three of our five marks. Its reaction enthalpies are off by 7 kJ/mol on average (8%) in 27 cases with no transition metal, which passed, and by 20 (24%) in 14 with one, which missed. Its 16 rates of abstraction are off threefold on average, which passed. Its 12 other rates are off twentyfold, and their changes between like cases by 106%, which missed. The worst are its only two of transition metals: Ti(NMe2)4 with NH3 is ten million times too slow, for no known reason, and Fe(CO)4 with H2, which changes spin, 20,000 times too fast. Its 20 activation energies are off by 7 kJ/mol (42%), which missed. In that order CCSD(T), which lacks that Ti case, is off by 6%, 16%, elevenfold, eightfold and 21%. Four more cases have no calculated rate. Nearly all the rates are of silanes and germanes, and none is of Mo, W, Ru, Rh or Ir, nor of an exchange between centres, a silylation, an addition to an oxo or a transfer of O.", "In 47 random cases with a rate, most of them small, a separate search from other random starts gave one over ten times higher in 1 (2%), by 300,000 times, and over ten times lower in 2.", "DFT refines only the potential's lowest saddle for a stage, unless that fails. "], "molecules": {"NbCl5": {"spin": "singlet", "reacting_bonds": ["Nb–Cl 2.30 Å, order 1.13"], "charges_e": ["Nb +0.74"], "dipole_D": 0.02, "symmetry_number": 6}, "SiH2Cl2": {"spin": "singlet", "reacting_bonds": ["H–Si 1.47 Å, order 0.94"], "dipole_D": 1.23, "symmetry_number": 2}, "Nb(SiHCl2)Cl4": {"spin": "singlet", "reacting_bonds": ["Nb–Si 2.55 Å, order 0.91"], "charges_e": ["Nb +0.60"], "dipole_D": 0.98, "symmetry_number": 1}, "HCl": {"spin": "singlet", "reacting_bonds": ["H–Cl 1.28 Å, order 0.99"], "dipole_D": 1.26, "symmetry_number": 1}}, "reaction_enthalpy_at_298_K_kJ_mol": {"ωB97M-V": 82.5, "PW6B95-D3(BJ)": 82.4, "PBE0-D3(BJ)": 82.7, "r²SCAN-D4": 102.9, "CCSD(T)": 88.3, "range": "20.5 kJ/mol, 23% of their mean size", "signs": "agree"}, "of_which_zero_point_kJ_mol": -4.9, "reaction_entropy_at_298_K_J_mol_K": -8.7, "ωB97M-V_reaction_free_energy_at_1_bar_kJ_mol": {"100 °C": 86.1, "200 °C": 87.5, "300 °C": 88.7, "400 °C": 89.9}, "paths": [{"whole_spin": "singlet", "tries": 192, "path": "The lowest found. A lower one may exist.", "stages": [{"saddle_between": "the reactants' complex and the products' complex, by descents in DFT", "imaginary_mode_cm-1": "335i", "enthalpy_over_the_free_reactants_at_298_K_kJ_mol": {"ωB97M-V": 126.7, "PW6B95-D3(BJ)": 110.3, "PBE0-D3(BJ)": 105.5, "r²SCAN-D4": 116.6, "CCSD(T)": 125.6, "range": "21.2 kJ/mol, 18% of their mean size", "signs": "agree"}, "of_which_zero_point_kJ_mol": -4.1, "entropy_at_298_K_J_mol_K": -170.1, "parting": ["Nb–Cl 2.74 Å, order 0.54", "H–Si 1.82 Å, order 0.23"], "forming": ["Nb–Si 2.72 Å, order 0.66", "H–Cl 1.47 Å, order 0.51"], "other_bonds_between_the_two": ["Nb–H 2.09 Å, order 0.14", "Nb–Cl 2.95 Å, order 0.27"], "charge_on_the_first_reactants_atoms_e": -0.08, "structure_Å": "Nb 0.00 0.00 0.00; Cl -2.59 0.23 0.85; Cl 0.12 1.46 1.72; Cl -0.62 1.35 -1.73; Cl 2.24 0.13 -0.34; Cl 0.03 -2.02 1.11; Cl -2.75 -1.16 -2.97; Si -1.45 -1.74 -1.51; H -1.87 -3.05 -1.00; H -2.00 -0.57 -0.23; Cl 0.46 -1.84 -2.26"}]}], "rates": {"°C": [100, 200, 300, 400], "log10_rate_constant_cm3_per_molecule_and_s": {"ωB97M-V": [-33.1, -29.2, -26.6, -24.8], "PW6B95-D3(BJ)": [-30.8, -27.4, -25.1, -23.5], "PBE0-D3(BJ)": [-30.1, -26.8, -24.7, -23.1], "r²SCAN-D4": [-31.6, -28.1, -25.7, -24.0], "CCSD(T)": [-32.9, -29.0, -26.5, -24.7], "range": [3.0, 2.4, 1.9, 1.7]}, "ωB97M-V_log10_chance_per_collision": [-23.5, -19.6, -17.1, -15.3], "ωB97M-V_limited_at_300_°C_by": "a saddle", "ωB97M-V_tunnelling_factor_at_the_highest_saddle": [1.1, 1.0, 1.0, 1.0]}, "notes_on_the_results": {"doubts": ["In the product an atom bridges the metal and a Si (Si–Cl 2.08 Å, order 1.02), which its formula doesn't show."]}, "run_times": ["search over shapes, conformers and spins, with the learned potential OrbMol-v2, 4 runs (2 to 9 atoms): 10 to 36 s each on 4 vCPUs (AMD EPYC, Intel Xeon).", "ωB97X-D3(BJ) relaxations and vibrations, and single points in four functionals, in PySCF (6 atoms): 462 s on 8 vCPUs (AMD EPYC).", "ωB97X-D3(BJ) relaxations and vibrations, and single points in four functionals, in PySCF, 2 runs (2 to 5 atoms): 8 to 66 s each on 4 vCPUs (AMD EPYC).", "ωB97X-D3(BJ) relaxations and vibrations, and single points in four functionals, in PySCF (9 atoms): 854 s on 16 vCPUs (AMD EPYC).", "search for a reaction's path, with the learned potential OrbMol-v2, 2 runs (11 atoms): 209 to 454 s each on 16 vCPUs (AMD EPYC).", "ωB97X-D3(BJ) saddle search and vibrations, and single points in four functionals, in PySCF (11 atoms): 4,047 s on 16 vCPUs (AMD EPYC).", "CCSD(T) in a triple-zeta basis, and MP2 in that and a quadruple-zeta one, in PySCF (11 atoms): 4,003 s on 32 vCPUs (AMD EPYC).", "CCSD(T) in a triple-zeta basis, and MP2 in that and a quadruple-zeta one, in PySCF, 2 runs (6 to 9 atoms): 583 to 3,383 s each on 16 vCPUs (AMD EPYC, Intel Xeon).", "CCSD(T) in a triple-zeta basis, and MP2 in that and a quadruple-zeta one, in PySCF, 2 runs (2 to 5 atoms): 4 to 63 s each on 4 vCPUs (AMD EPYC)."]}